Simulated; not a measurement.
{"reaction": "HF + Si(NH2)4 → NH3 + SiF(NH2)3", "site": "Si(NH2)4 stands for an amino group. The surface is silicon nitride.", "what": "Exchange. It breaks H–F and Si–N, and makes H–N and Si–F.", "about": "In area-selective deposition, unwanted growth often starts at a few sites or flaws of the surface that should stay bare. This is one first reaction at such a site, of a precursor, a fragment of one, an inhibitor, a co-reactant or a by-product. The second reactant is a small molecule that stands for one site of a surface, and its other groups only cap the bonds that would go on into the solid. It's free in the gas, so it lacks the solid's stiffness, crowding and neighbouring sites, and a cap that bends round and binds can set a value or a trend. Each molecule is taken as a monomer, though some dimerise, as many of Al's do. The entropies and rates are those of two free molecules, so they don't give a chance of sticking to a surface. The reaction was listed by rule, so the same pair may react faster in another way, and its molecules may never have been made. A complex may be held by a cap, and needn't be the lowest. Formulas show which atoms were joined at the start, and no multiple bonds.", "method": {"program": "PySCF 2.15.1, in Gaussian basis sets with density fitting. Elements beyond Kr have scalar-relativistic core potentials, and lighter ones no relativity.", "search": "The learned potential OrbMol-v2 searched each molecule's shapes, conformers and spins. It sought the path from random guesses with the bonds half made, and by drawing the free molecules together, and followed each saddle down on both sides. Isomers of one complex are taken to interconvert freely.", "structures": "The lowest few forms of each molecule and the lowest path's saddles were relaxed in ωB97X-D3(BJ), in def2-TZVP with def2-SVP on C and H. So were that path's intermediates, and the reactants' complex and the deepest one where the potential binds them by over 34 kJ/mol, in one whole spin. That functional also gave the harmonic vibrations (by finite differences), the dipoles, the Mayer bond orders and the Hirshfeld charges, whose free atoms are spherical, spin-restricted Hartree–Fock ones.", "energies": "Single points on those structures in def2-TZVPD, with no counterpoise correction. ωB97M-V is the main method, and each molecule has the spin that is lowest in it. Open shells are unrestricted, and so is a singlet saddle, pair's complex or molecule with a partly filled d shell, where ωB97X-D3(BJ) finds that lower. Those states were tested for stability only in that functional, from which the others start. The d⁰ molecules of Cr, Ru and Os were tested too, unless a doubt says otherwise, but are taken as open shells only where all four functionals prefer that by 8 kJ/mol or more, since exact exchange favours it. Other singlet molecules are restricted and untested. r²SCAN has no exact exchange, and usually puts barriers too low. Spin–orbit coupling is left out, but for the levels of free O, OH and halogen atoms, which are from separate first-order PBE0 runs in our DFT code.", "CCSD(T)": "On restricted Hartree–Fock orbitals with a frozen core, in def2-TZVPP, plus MP2's change on going to def2-QZVPP. It isn't extrapolated to a complete basis. Transition metals' outer s and p shells, and the d shells of Ga to Br and In to I, are correlated in these valence bases with no counterpoise correction, which overbinds their saddles and complexes (by up to 26 kJ/mol, or 39%, in a few tests in MP2).", "thermal_terms": "Ideal gases at 1 bar, of rigid rotors with unscaled harmonic vibrations, each in one conformer. The entropy of modes under about 100 cm⁻¹ is damped by Grimme's formula. All the methods share these terms.", "rates": "Transition-state theory from the free reactants over each saddle, with Eckart's tunnelling. That is in series with their meeting, as hard spheres 5 Å across, and with the products' parting, by detailed balance with such a meeting (or for a single product, with its falling apart at kT/h). They're forward rates, in the limit of high pressure, with any complex in a steady state. An error of 10 kJ/mol changes one eightfold at 300 °C. The shared entropies' error can be tenfold too, and isn't in the spread."}, "known_errors": ["Against measurements on small molecules, ωB97M-V missed three of our five marks. Its reaction enthalpies are off by 7 kJ/mol on average (8%) in 27 cases with no transition metal, which passed, and by 20 (24%) in 14 with one, which missed. Its 16 rates of abstraction are off threefold on average, which passed. Its 12 other rates are off twentyfold, and their changes between like cases by 106%, which missed. The worst are its only two of transition metals: Ti(NMe2)4 with NH3 is ten million times too slow, for no known reason, and Fe(CO)4 with H2, which changes spin, 20,000 times too fast. Its 20 activation energies are off by 7 kJ/mol (42%), which missed. In that order CCSD(T), which lacks that Ti case, is off by 6%, 16%, elevenfold, eightfold and 21%. Four more cases have no calculated rate. Nearly all the rates are of silanes and germanes, and none is of Mo, W, Ru, Rh or Ir, nor of an exchange between centres, a silylation, an addition to an oxo or a transfer of O.", "In 47 random cases with a rate, most of them small, a separate search from other random starts gave one over ten times higher in 1 (2%), by 300,000 times, and over ten times lower in 2.", "DFT refines only the potential's lowest saddle for a stage, unless that fails. ", "No site's model was checked against a measurement on a surface. So a small difference between two sites may be chance."], "molecules": {"HF": {"spin": "singlet", "reacting_bonds": ["H–F 0.93 Å, order 0.97"], "dipole_D": 1.9, "symmetry_number": 1}, "Si(NH2)4": {"spin": "singlet", "reacting_bonds": ["Si–N 1.72 Å, order 1.18"], "charges_e": ["Si +0.46"], "dipole_D": 0.01, "symmetry_number": 4}, "NH3": {"spin": "singlet", "reacting_bonds": ["H–N 1.01 Å, order 1.00"], "dipole_D": 1.7, "symmetry_number": 3}, "SiF(NH2)3": {"spin": "singlet", "reacting_bonds": ["Si–F 1.61 Å, order 1.09"], "charges_e": ["Si +0.50"], "dipole_D": 2.21, "symmetry_number": 1}}, "reaction_enthalpy_at_298_K_kJ_mol": {"ωB97M-V": -93.0, "PW6B95-D3(BJ)": -95.3, "PBE0-D3(BJ)": -89.2, "r²SCAN-D4": -97.3, "CCSD(T)": -92.0, "range": "8.1 kJ/mol, 9% of their mean size", "signs": "agree"}, "of_which_zero_point_kJ_mol": 2.1, "reaction_entropy_at_298_K_J_mol_K": 26.5, "ωB97M-V_reaction_free_energy_at_1_bar_kJ_mol": {"100 °C": -102.7, "200 °C": -105.0, "300 °C": -107.0, "400 °C": -108.9}, "paths": [{"whole_spin": "singlet", "tries": 224, "path": "The lowest found. A lower one may exist.", "stages": [{"saddle_between": "the reactants' complex and the products' complex, by descents on the potential, whose saddle is like this one", "imaginary_mode_cm-1": "333i", "enthalpy_over_the_free_reactants_at_298_K_kJ_mol": {"ωB97M-V": -1.1, "PW6B95-D3(BJ)": -1.3, "PBE0-D3(BJ)": -3.9, "r²SCAN-D4": -11.2, "CCSD(T)": 11.6, "range": "22.8 kJ/mol, of values near zero", "signs": "differ"}, "of_which_zero_point_kJ_mol": 9.5, "entropy_at_298_K_J_mol_K": -143.1, "parting": ["H–F 1.37 Å, order 0.28", "Si–N 1.86 Å, order 0.81"], "forming": ["H–N 1.12 Å, order 0.72", "Si–F 2.31 Å, order 0.30"], "charge_on_the_first_reactants_atoms_e": -0.25, "structure_Å": "F 0.00 0.00 0.00; H -1.28 0.42 0.27; N 0.41 0.49 2.55; H 0.93 0.72 3.38; H 0.72 -0.36 2.10; Si -0.14 1.74 1.52; N -0.42 3.03 2.64; H -0.63 3.96 2.33; H -0.72 2.86 3.58; N 0.59 2.55 0.21; H 1.16 3.36 0.39; H 0.92 1.98 -0.55; N -1.80 1.18 0.90; H -2.30 1.88 0.37; H -2.40 0.78 1.62"}], "lowest_complexes_found": [{"what": "the reactants' complex", "enthalpy_over_the_free_reactants_at_298_K_kJ_mol": {"ωB97M-V": -49.0, "PW6B95-D3(BJ)": -48.0, "PBE0-D3(BJ)": -54.4, "r²SCAN-D4": -56.4, "range": "8.4 kJ/mol, 16% of their mean size", "signs": "agree"}, "entropy_at_298_K_J_mol_K": -120.0, "parting": ["H–F 0.98 Å, order 0.83", "Si–N 1.76 Å, order 1.03"], "forming": ["H–N 1.62 Å, order 0.18", "Si–F 3.29 Å, order 0.06"], "charge_on_the_first_reactants_atoms_e": -0.16}]}], "rates": {"°C": [100, 200, 300, 400], "log10_rate_constant_cm3_per_molecule_and_s": {"ωB97M-V": [-13.7, -13.6, -13.5, -13.5], "PW6B95-D3(BJ)": [-13.7, -13.6, -13.5, -13.4], "PBE0-D3(BJ)": [-13.3, -13.3, -13.3, -13.2], "r²SCAN-D4": [-12.3, -12.5, -12.6, -12.7], "CCSD(T)": [-15.5, -15.0, -14.7, -14.4], "range": [3.2, 2.5, 2.1, 1.7]}, "ωB97M-V_log10_chance_per_collision": [-4.5, -4.4, -4.4, -4.3], "ωB97M-V_limited_at_300_°C_by": "a saddle", "ωB97M-V_tunnelling_factor_at_the_highest_saddle": [1.1, 1.0, 1.0, 1.0]}, "doubts": ["Some of these results are doubtful; see the notes after them."], "notes_on_the_results": {"doubts": ["On the potential the singlet saddle's descent towards the products stops in a strained form, about 36 kJ/mol over them. The way between the two wasn't sought, so the barrier may be higher.", "Its highest saddle lies below the free reactants in electronic energy, where transition-state theory overstates the rate. No barrier was sought on the way into the complex before it."]}, "run_times": ["search over shapes, conformers and spins, with the learned potential OrbMol-v2, 4 runs (2 to 13 atoms): 12 to 51 s each on 4 vCPUs (AMD EPYC).", "ωB97X-D3(BJ) relaxations and vibrations, and single points in four functionals, in PySCF, 2 runs (2 to 4 atoms): 10 to 16 s each on 4 vCPUs (AMD EPYC).", "ωB97X-D3(BJ) relaxations and vibrations, and single points in four functionals, in PySCF, 2 runs (11 to 13 atoms): 194 to 249 s each on 8 vCPUs (AMD EPYC).", "search for a reaction's path, with the learned potential OrbMol-v2, 2 runs (15 atoms): 438 to 537 s each on 16 vCPUs (AMD EPYC).", "ωB97X-D3(BJ) saddle search and vibrations, and single points in four functionals, in PySCF (15 atoms): 506 s on 8 vCPUs (AMD EPYC).", "ωB97X-D3(BJ) relaxation of a complex, its vibrations, and single points in four functionals, in PySCF (15 atoms): 534 s on 8 vCPUs (Intel Xeon).", "CCSD(T) in a triple-zeta basis, and MP2 in that and a quadruple-zeta one, in PySCF (15 atoms): 708 s on 16 vCPUs (AMD EPYC).", "CCSD(T) in a triple-zeta basis, and MP2 in that and a quadruple-zeta one, in PySCF, 2 runs (2 to 4 atoms): 4 to 8 s each on 4 vCPUs (AMD EPYC).", "CCSD(T) in a triple-zeta basis, and MP2 in that and a quadruple-zeta one, in PySCF, 2 runs (11 to 13 atoms): 344 to 657 s each on 8 vCPUs (AMD EPYC, Intel Xeon)."]}